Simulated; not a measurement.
{"property": "nucleation of a metal on a surface: a small cluster, flat against heaped", "metal": "Sn", "atoms": 2, "substrate": "bare θ-TaN(0001), ending in Ta", "series": ["Sn clusters on bare θ-TaN(0001), ending in Ta, by the number of atoms", "Clusters of 2 atoms on bare θ-TaN(0001), ending in Ta, by the metal", "Clusters of 2 Sn atoms, by the substrate"], "slab": "The slab was cut from the bulk crystal, with 7 atomic layers, and Ta outermost on both sides. The lowest 3 are held at the bulk's places. Its cell has 84 atoms. θ-TaN has the structure of WC, and isn't the usual hexagonal phase, ε. Barrier films are mostly cubic or amorphous.", "method": "Plane-wave PAW DFT, with a dipole correction, a 3×3 k-mesh and 0.15 eV of Gaussian smearing, from which the energies are extrapolated to none. PBEsol (cutoff 510 eV) chose the structures. r²SCAN+rVV10 (510 eV) and RPBE (510 eV) relaxed those again wherever they give a value, with no wider search. All are on r²SCAN+rVV10's lattice. In the DFT code each final energy had a search for lower electronic states with collinear spins, which doesn't try every magnetic order. There is no spin–orbit, zero-point or thermal term, and no vibrations were calculated. The free atom is in each method's lowest state, which needn't be the real atom's.", "search": "The learned potentials PET-MAD-S v1.6.0 and PET-OMat-S v1.0.0 (with D3) and a third one relaxed 350 random, grown and altered starts, and any that split or came within 4.3 Å of its periodic image was dropped. PBEsol at 450 eV on a 2×2 k-mesh shifted off Γ began to relax 11 of their low structures, and went on with 6, of which 2 had the full settings. A potential also chose some of the relaxations' steps, but every structure here ends on DFT's own forces (at most 0.06 eV/Å, or 0.08 in the other relaxed methods).", "definitions": "A cluster is heaped if an atom sits on top of others, or stands over 1.2 Å above one and clearly further from the slab, so an upright one counts. Any other is called flat, and can be tilted, puckered or even three-dimensional. Either may be a saddle. One under which a bond of the slab has parted counts apart, as reacted. Reactions, alloying and defects weren't searched for. But for their difference, the energies are of the lower of flat and heaped, and a positive binding is a gain.", "known_errors": "This method missed our own marks against measurements. In r²SCAN+rVV10, dimers' binding on metals had a median error of 47% (0.09 eV; always guessing the measured median gives 34%), too strong in 6 of 14, with the right sign in 10 of 11 changes over 0.1 eV. Lone atoms' binding, nearly all on metals, had a median error of 26% (0.53 eV; always guessing the measured median gives 15%), too strong in 21 of 26, with the right sign in 48 of 62 changes over 0.1 eV. Whether the flat cluster of six is the lower gave the observed wetting in 50 of 59 pairs, and wrongly said 'wets' in 9 and 'does not wet' in 0, while guessing that metals alone are wetted gets 50. No nitride, silica or passivated face was among these. A search of twice the effort from another seed, on 25 random pairs of this sort, ended over 0.1 eV lower for 8 of 129 structures and as much higher for 1 (by at most 1.2 eV, or 11% of that one's binding against free atoms). It found 6 forms that the first hadn't, and missed 3. With a denser mesh (and a metal one layer thicker) or a wider sheet, the binding per atom of 12 clusters of four against free atoms moved by at most 0.09 eV (2%). Heaped less flat moved by at most 0.11 eV (10% of its mean size), but for one case whose new search missed the lowest heap, by 2.0 eV.", "doubts": ["Some of these results are doubtful; see the notes after them."], "energies_eV": {"heaped less flat, for the whole cluster (positive if flat is lower)": {"PBEsol": 2.99, "r²SCAN+rVV10": 3.03}, "binding per atom, against lone adatoms": {"PBEsol": 0.19, "r²SCAN+rVV10": 0.15, "RPBE": 0.14}, "binding of the last atom, against a lone adatom": {"PBEsol": 0.38, "r²SCAN+rVV10": 0.29, "RPBE": 0.28}, "binding per atom, against free atoms": {"PBEsol": 4.96, "r²SCAN+rVV10": 4.89, "RPBE": 4.11}}, "agreement_on_the_sign": {"heaped less flat, for the whole cluster (positive if flat is lower)": "all 2 methods agree", "binding per atom, against lone adatoms": "all 3 methods agree"}, "changes_of_form": ["In RPBE the heaped cluster fell apart."], "structures_in_PBEsol": {"surface_cell_ang": [[10.15, 0.0], [-5.07, 8.79]], "flat": {"shape": "a line", "raised_atoms": 0, "distances_between_neighbours_ang": [3.01], "each_atom's_nearest_in_the_slab_ang": ["Ta 2.84, Ta 2.90, Ta 3.13", "Ta 2.84, Ta 2.90, Ta 3.13"], "heights_over_the_clean_slab's_highest_atom_but_H_ang": [2.38, 2.38], "largest_move_of_a_slab_atom_but_H_ang": 0.06, "bader_charge_e": -0.34, "atoms'_Hirshfeld_moments_muB": [0.0, 0.0], "moment_of_the_cell_muB": 0.0, "work_function_eV": 4.93, "binding_within_the_cluster_lifted_off_and_frozen_eV": 2.68, "binding_of_that_frozen_cluster_to_the_slab_eV": 7.24, "distance_to_its_periodic_image_ang": 7.7, "atoms_from_its_middle_ang": ["Sn -1.30 0.75 0.00", "Sn 1.30 -0.75 0.00"], "nearest_slab_atoms_ang": ["Ta 2.83 -1.03 -2.38", "Ta -2.30 1.94 -2.38", "Ta 0.27 0.47 -2.42", "Ta -2.28 -1.04 -2.37", "Ta 0.23 -2.49 -2.37"]}, "heaped": {"shape": "a line", "raised_atoms": 1, "distances_between_neighbours_ang": [2.68], "each_atom's_nearest_in_the_slab_ang": ["Ta 5.18", "Ta 2.84, Ta 2.85, Ta 2.85"], "heights_over_the_clean_slab's_highest_atom_but_H_ang": [4.91, 2.24], "largest_move_of_a_slab_atom_but_H_ang": 0.06, "bader_charge_e": -0.27, "atoms'_Hirshfeld_moments_muB": [0.6, 0.0], "moment_of_the_cell_muB": 0.6, "work_function_eV": 4.18, "binding_within_the_cluster_lifted_off_and_frozen_eV": 2.82, "binding_of_that_frozen_cluster_to_the_slab_eV": 4.11, "distance_to_its_periodic_image_ang": 10.1, "atoms_from_its_middle_ang": ["Sn 0.06 0.07 1.33", "Sn -0.06 -0.07 -1.33"], "nearest_slab_atoms_ang": ["Ta -0.93 -1.58 -3.58", "Ta -0.93 1.45 -3.58", "Ta 1.70 -0.06 -3.57"]}}, "lone_adatom": {"binding_against_the_free_atom_eV": {"PBEsol": 4.77, "r²SCAN+rVV10": 4.74, "RPBE": 3.97}, "in_PBEsol": {"each_atom's_nearest_in_the_slab_ang": ["Ta 2.88, Ta 2.88, Ta 2.89"], "heights_over_the_clean_slab's_highest_atom_but_H_ang": [2.32], "largest_move_of_a_slab_atom_but_H_ang": 0.03, "bader_charge_e": -0.2, "atoms'_Hirshfeld_moments_muB": [0.0], "moment_of_the_cell_muB": 0.0, "work_function_eV": 5.06}}, "free_atom's_unpaired_electrons": {"PBEsol": 2.0, "r²SCAN+rVV10": 2.0, "RPBE": 2.0}, "clean_slab_in_PBEsol": {"work_function_eV": 5.13}, "notes_on_the_results": {"doubts": ["The program questioned the state or energy of the heaped cluster in r²SCAN+rVV10 (unconfirmed_state), the free atom in PBEsol (fractionally_occupied_shell) and the clean slab in r²SCAN+rVV10 (lower_energy_magnetic_state, unconfirmed_state).", "The clean slab is magnetic in r²SCAN+rVV10, which may be an artefact, and the energies there include whatever of that magnetism the metal quenches."]}, "run_times": ["relaxations with a learned potential, and not DFT, 5 runs (85 to 86 atoms): 1 to 10 s each on one shared H100.", "search for a cluster's structures on the learned potential PET-MAD-S v1.6.0, 2 runs (85 to 86 atoms): 158 to 278 s each on 8 vCPUs (AMD EPYC, Intel Xeon).", "search for a cluster's structures on the learned potential PET-OMat-S v1.0.0, 2 runs (85 to 86 atoms): 104 to 201 s each on 8 vCPUs (AMD EPYC, Intel Xeon).", "PBEsol points of a first look at a cluster, in the DFT code, 5 runs (85 to 86 atoms): 80 to 205 s each on 8 vCPUs (AMD EPYC, AMD EPYC 9755, Intel Xeon).", "PBEsol points of a first look at a cluster (first steps chosen on PET-MAD-S v1.6.0, corrected to them), in the DFT code, 5 runs (85 to 86 atoms): 188 to 330 s each on 8 vCPUs (AMD EPYC 9755, Intel Xeon).", "PBEsol points of a first look at a cluster (first steps chosen on PET-OMat-S v1.0.0, corrected to them), in the DFT code, 7 runs (85 to 86 atoms): 76 to 285 s each on 8 vCPUs (AMD EPYC, AMD EPYC 9755, Intel Xeon).", "PBEsol points that relax a cluster (first steps chosen on PET-OMat-S v1.0.0, corrected to them), in the DFT code, 4 runs (85 to 86 atoms): 161 to 272 s each on 8 vCPUs (AMD EPYC, AMD EPYC 9755).", "PBEsol points that relax a cluster (first steps chosen on PET-MAD-S v1.6.0, corrected to them), in the DFT code, 4 runs (85 to 86 atoms): 127 to 1,121 s each on 8 vCPUs (AMD EPYC 9755, Intel Xeon).", "PBEsol points that relax a cluster, with the search for lower states (first steps chosen on PET-OMat-S v1.0.0, corrected to them), in the DFT code, 3 runs (85 to 86 atoms): 668 to 3,339 s each on 16 vCPUs (AMD EPYC, AMD EPYC 9755, Intel Xeon).", "r²SCAN+rVV10 points that relax a cluster, with the search for lower states (first steps chosen on PET-OMat-S v1.0.0, corrected to them), in the DFT code, 3 runs (85 to 86 atoms): 2,791 to 5,760 s each on 16 vCPUs (AMD EPYC, Intel Xeon).", "RPBE points that relax a cluster, with the search for lower states (first steps chosen on PET-OMat-S v1.0.0, corrected to them), in the DFT code, 3 runs (85 to 86 atoms): 659 to 5,680 s each on 16 vCPUs (AMD EPYC, AMD EPYC 9755, AMD EPYC 9R45).", "PBEsol single points of a cluster lifted off its slab, with the search for lower states, in the DFT code, 2 runs (2 atoms): 39 to 40 s each on 8 vCPUs (AMD EPYC 9755, Intel Xeon).", "RPBE points that relax a cluster, with the search for lower states, in the DFT code (86 atoms): 1,615 s on 16 vCPUs (Intel Xeon).", "r²SCAN+rVV10 relaxation of a clean slab (84 atoms): 3,767 s on 16 vCPUs (AMD EPYC).", "PBEsol relaxation of a clean slab, 2 runs (84 atoms): 87 to 429 s each on 16 vCPUs (AMD EPYC).", "test of whether clusters break a slab's bonds, on the learned potential PET-MAD-S v1.6.0 (88 atoms): 150 s on 4 vCPUs (AMD EPYC).", "test of whether clusters break a slab's bonds, on the learned potential PET-OMat-S v1.0.0 (88 atoms): 90 s on 4 vCPUs (AMD EPYC).", "drawing of a cluster's random starts, 8 runs (85 to 88 atoms): 2 to 3 s each on 4 vCPUs (AMD EPYC, Intel Xeon).", "RPBE relaxation of a clean slab, 2 runs (84 atoms): 118 to 482 s each on 16 vCPUs (AMD EPYC).", "PBEsol single point of a clean slab, with the search for lower states, in the DFT code (84 atoms): 392 s on 16 vCPUs (AMD EPYC).", "PBEsol states of a free atom in the DFT code (1 atoms): 78 s on 8 vCPUs (AMD EPYC).", "r²SCAN+rVV10 single point of a clean slab, with the search for lower states, in the DFT code (84 atoms): 2,877 s on 16 vCPUs (AMD EPYC).", "r²SCAN+rVV10 states of a free atom in the DFT code (1 atoms): 259 s on 8 vCPUs (AMD EPYC).", "RPBE single point of a clean slab, with the search for lower states, in the DFT code (84 atoms): 492 s on 16 vCPUs (AMD EPYC).", "RPBE states of a free atom in the DFT code (1 atoms): 86 s on 8 vCPUs (AMD EPYC)."]}